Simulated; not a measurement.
{"formula": "Hf3Co2Ga4", "space_group": "P-6", "property": "plasma frequency and Fermi velocity", "method": {"name": "r²SCAN", "program": "The DFT code and BoltzTraP2 26.3.1", "known_error": "In our tests on 28 metals, its plasma frequencies missed the measured ones by 13% in the median and were mostly too high, most of all in the magnets Fe and FeSn, at 1.7 and 2.6 times the measured."}, "notes": ["BoltzTraP2 interpolated the bands from 238 irreducible k-points. The sums over the Fermi surface are at 300 K, without spin–orbit coupling. The plasma frequency is Drude's, unscreened. All electrons are taken to have one mean free path λ, which isn't calculated. Correlations that make electrons heavier are left out.", "These are the figures of the magnetic order that is given, and can change much with that order."], "caution": "The crystal's structure or ground state is in some doubt; see the notes after the results.", "structure": {"cell": {"a": 6.531, "c": 3.825}, "sites": [["Hf", "3j", 0.0158, 0.4165, 0], ["Co", "1a", 0, 0, 0], ["Co", "1d", "1/3", "2/3", 0.5], ["Ga", "1f", "2/3", "1/3", 0.5], ["Ga", "3k", 0.0128, 0.7631, 0.5]], "relaxed_in": "r²SCAN", "starting_structure": "a guess, made by putting other elements into another crystal's structure, and relaxing or resizing it with learned potentials"}, "values": {"plasma_frequency_eV": 2.02, "rms_fermi_velocity_1e5_m_per_s": 2.67, "resistivity_times_mean_free_path_1e-16_ohm_m2": 35.0, "lowest_plasma_frequency_eV": 1.99, "highest_plasma_frequency_eV": 2.04, "resistivity_times_mean_free_path_along_best_axis_1e-16_ohm_m2": 31.4, "resistivity_times_mean_free_path_along_worst_axis_1e-16_ohm_m2": 37.0}, "ground_state": {"method": "r²SCAN", "program": "dft", "energy_above_hull_meV_per_atom": 0, "magnetic_order": "antiferromagnetic"}, "notes_on_the_results": {"notes": ["The plasma frequency is 2.04 eV in the ab plane and 1.99 along c, with a root mean square of 2.02. On their own k-mesh, these sums have 0.35 states per eV and atom at the Fermi level.", "The resistivity times λ is 37.0 × 10⁻¹⁶ Ω m² in the ab plane and 31.4 along c, with a harmonic mean of 35.0.", "The remaining notes are on the crystal's structure and ground state.", "Only some starts reach its moments, and DFT often gives such a metal moments that the real one lacks, so this one's may not be real."]}, "run_times": {"this_property": ["r²SCAN single point with band energies, 5 runs (18 atoms, 448 k-points, spin-polarised): from 74 s (bands at 36 k-points) to 3.6 min (bands at 320 k-points) on 16 vCPUs (AMD EPYC), summing to 12 min.", "BoltzTraP2, band interpolation and Boltzmann transport, 3 runs (18 atoms, 12 bands): from 3 s (36 irreducible k-points) to 6 s (238 irreducible k-points) on 4 vCPUs (AMD EPYC), summing to 12 s.", "Together these used 3.3 vCPU-hours."]}}